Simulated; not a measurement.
{"film": "amorphous In–Zn oxide (In:Zn = 1:5)", "defect": "one H in an oxygen vacancy", "series": "Single H atoms in oxygen vacancies in amorphous In–Zn oxide (In:Zn = 1:5), from site to site", "method": "Plane-wave PAW DFT in our DFT code, at the one k-point (¼, ¼, ¼) and at the film's own fixed lattice. r²SCAN found the structures, with the middle of a smooth cutoff at 330 eV in the searches and then at 540 eV. HSE06, DD-PBE0 and HISS are single points at those structures, at 510 eV. DD-PBE0 has 1/ε∞ = 0.253 of exact exchange, by the film's calculated ε∞, and HISS is a double range-separated hybrid. An even number of electrons was relaxed without spin, and then tested for a lower magnetic state in r²SCAN, but in the hybrids only at saddles with a narrow gap. \"HSE06, relaxed\" is no single point, but has each structure converged again in HSE06. At each charge DFT relaxed starting structures about the site, and for a full shell that stayed there a learned potential proposed more. The lowest form at the site was taken, which needn't be the lowest in the cell. Where hops were searched, it then settled, step by step, into any lower minimum that it reaches with its electrons kept, either over less than 0.2 eV or, if that minimum is no hop away, by a way no higher than its lowest hop. Values are for the settled form unless they say otherwise. Only forms with the H on metal were searched, and a hydroxyl beside trapped electrons may lie lower. Further electrons count as the defect's if a metal within 4.2 Å of the H has a good share of them, so their trap may be a new bond beside it. Some starts at −1 moved metals or an O by 1 to 3 Å to make room for one, and how fast such a form arises is unknown. The learned potential followed up only the first round of those starts, and only where that gave a new or lower form. A hop moves an O or H by over 1.5 Å to another site, or changes what an H is bonded to. It keeps any trapped electrons at every minimum and saddle on its way, and in r²SCAN has a barrier back of at least 0.15 eV. Its barrier is r²SCAN's highest saddle over the start, with no zero-point energy or correction for images. Where it has several, those within 0.1 eV of that one were tested too, and some lower ones, as where its prefactor is large. Its rate adds the waiting time over any of them that lengthens the wait by a quarter or more in some method. An untested one may still be the slowest. A rate is along that one way, and counts no time in any minimum but the start. A hop's end may fall further. A single hop may be undone, so these aren't the activation energies of diffusion. Climbing-image nudged elastic bands (NEBs) ran towards the likeliest neighbouring minima. A saddle was sought at each hump, and any that converged was relaxed down both sides, until saddles, or NEBs with no hump, joined the two ends, or a few rounds had run. The lowest hops found are given, with each sort of end in turn. Rates are from harmonic transition-state theory with quantum modes and no thermal expansion, times Skodje and Truhlar's tunnelling factor for a parabolic barrier. A prefactor is one saddle's rate divided by exp(−barrier/kT), so it includes the zero-point energy, which the barrier leaves out. Every method's rate has r²SCAN's prefactor, in which any other mode within 15 cm⁻¹ of zero counts as 15. The modes are the whole cell's, at the lower cutoff. Structures and charges are r²SCAN's. In, Ga and Zn count as bonded to O within 2.65, 2.35 and 2.5 Å, and to H within 2.45, 2.2 and 2.25. A bond to O is broken or made if it passes that by 0.15 Å on both sides. Coordinates are in Å from the O, the vacant site, the H or the middle of two H.", "film's_making": "The film is modelled by 6 cubic, periodic and stoichiometric cells of 150 atoms, with no surface and no hydrogen of their own. A learned potential cooled each from a melt, at 30 K/ps from 1,900 to 700 K, at no pressure. Most compositions were cooled more slowly, but those like this one then tend to crystallise. 2 more of this film's cells were dropped for beginning to crystallise. r²SCAN relaxed the cells to zero pressure, though a cube keeps a shear stress of about 1 GPa, and aged them: it put a vacancy (neutral, and +2) or a proton at each O, or a hydride beside each metal atom, relaxed, undid that and relaxed again, and kept any form that was over 0.04 eV lower with no O–O or metal–metal bond. A wider search can still find lower ones. A sputtered or ALD film isn't made so, and its structure may differ.", "known_errors": "At 34 sites r²SCAN's search was repeated with twice the effort and another seed. Of their 50 lowest barriers, 37 stayed within 0.05 eV. The rest moved by a median of 24%, and three several-fold, mostly as the defect began in another form. At the full cutoff and with opposite finite differences, 12 hops' r²SCAN prefactors moved by 0.08 of a decade (root mean square; 20%), but the harmonic approximation itself wasn't tested. Converged again in cells eight times as large, in r²SCAN at the lower cutoff, 61 barriers moved by 0.10 eV (root mean square; 12% of their mean), and most where the defect rearranges the film widely. Nine more had saddles whose filled level lay over r²SCAN's conduction edge or within 0.3 eV of it, and at least four of those ionised. Even with their electrons kept at the defect, the nine fell by 25% on average (17% in HSE06 at those structures), and two by over 75%. At the same structures, 31 r²SCAN barriers differed in VASP by 0.05 eV (root mean square; 6%). Against the RPA at the same structures, 36 barriers of defects with H were on average 12% lower in r²SCAN, and 7 to 8% in HSE06 and DD-PBE0, while HISS's scattered by 12%. For 24 of bare vacancies, the root mean square difference was 5% in HSE06 and DD-PBE0, 10% in r²SCAN and 14% in HISS.", "lab_check": "We found no measured barrier or rate that is known to be this defect's, so these values are unchecked. Models of films' anneals and transistors' drift that were built on like calculations have missed their tests against measurements.", "cell": {"atoms": "In12 Zn60 O78", "side_Å": 12.18, "film's_density_g/cm³": 5.92}, "site": "cell 5, site 104 (In2Zn2), an O that was chosen at random, apart from its cell's others, but its defect then led to a lower form of the cell, in which it needn't be a typical one", "charges": [{"charge": "+1", "start": {"vacant_O_site_in_the_perfect_film": {"its_metals_(and_how_many_O_each_has)": "Zn at 2.01 Å (4 O), In at 2.16 Å (6 O), Zn at 2.20 Å (5 O), In at 2.23 Å (6 O)", "Bader_charge_e": -1.31, "electron's_potential_energy_over_the_mean_at_O_eV": 0.27}, "hydrogen_is": "H on metal", "hydrogen": [{"nearest_O_Å": 2.694, "its_metals": "Zn at 1.82 Å (3 O), In at 2.04 Å (5 O)", "Bader_charge_e": -0.5}]}, "search": "36 relaxations at neighbouring places, 14 NEBs and 19 saddles", "ionising": "It can give electrons to the conduction band, as it becomes a hydroxyl. In r²SCAN the lowest such way found has its top 1.09 eV over the start. That is only an upper bound, and has no rate, since the band lies well over its true edge at this k-point. That way is lower than any hop that was found at this charge, so in r²SCAN it would probably ionise first.", "hops": [{"hop": "from H on metal to a hydroxyl", "saddles_on_the_way": 2, "H_moves_Å": [2.76], "film's_change": {"furthest_move": "Zn by 1.05 Å", "move_over_0.5_Å": "2 Zn, 2 In and 2 O", "bonds_broken": "4 In–O and 1 Zn–O", "bonds_made": "3 In–O and 3 Zn–O"}, "saddle": {"its_unstable_mode_moves_most": "H", "hydrogen": [{"nearest_O_Å": 1.492, "its_metals": "In at 1.81 Å (3 O), In at 2.25 Å (5 O)", "Bader_charge_e": -0.06}], "atoms_within_3.5_Å_of_the_moving_H_xyz": "H 0.00 0.00 0.00; O -1.25 0.80 0.17; In 1.79 -0.12 0.20; In -1.90 -1.20 0.09; Zn 0.36 -1.14 -2.38; In -0.82 2.16 -1.38; O 1.52 0.84 2.07; O 0.15 0.75 -2.60; O -1.13 -2.17 -1.60; O 1.04 2.74 -0.31; Zn -1.77 1.72 1.83; Zn 0.50 -0.32 3.26; O -2.41 -0.88 2.12; Zn 0.87 2.80 1.67", "imaginary_wavenumber_cm⁻¹": 964}, "end": {"hydrogen_is": "a hydroxyl", "hydrogen": [{"nearest_O_Å": 0.981, "next_O_Å": 1.91, "between_those_O_Å": 2.88, "nearest_O's_metals": "Zn at 2.05 Å (4 O), In at 2.19 Å (6 O), In at 2.23 Å (5 O)", "Bader_charge_e": 0.58}], "trapped_electrons": {"of_the_highest_filled_level": "In with 3 O has 22% (and gains 0.83 e), In with 5 O has 7% (and gains 0.20 e)", "closest_of_those_metals": "In–In at 3.30 Å, against 3.38 in the perfect film"}}, "end_over_the_start_eV": {"r²SCAN": 0.33, "HSE06": 0.3, "DD-PBE0": 0.32, "HISS": 0.59, "HSE06, relaxed": 0.3}, "barrier_eV": {"r²SCAN": 1.41, "HSE06": 1.47, "DD-PBE0": 1.48, "HISS": 1.69, "HSE06, relaxed": 1.47}, "barrier's_range_across_methods": {"eV": 0.29, "percent_of_their_mean": 19}, "zero-point_change_eV": -0.06, "rates": {"100 °C": {"prefactor_THz": 140.0, "log10_of_the_rate_per_second": {"r²SCAN": -4.9, "HSE06": -5.7, "DD-PBE0": -5.9, "HISS": -8.7, "HSE06, relaxed": -5.6}, "range_in_decades": 3.9, "H's_rate_over_D's": 1.9}, "250 °C": {"prefactor_THz": 84.0, "log10_of_the_rate_per_second": {"r²SCAN": 0.4, "HSE06": -0.2, "DD-PBE0": -0.4, "HISS": -2.4, "HSE06, relaxed": -0.2}, "range_in_decades": 2.8, "H's_rate_over_D's": 1.6}, "400 °C": {"prefactor_THz": 69.0, "log10_of_the_rate_per_second": {"r²SCAN": 3.3, "HSE06": 2.9, "DD-PBE0": 2.7, "HISS": 1.2, "HSE06, relaxed": 2.9}, "range_in_decades": 2.1, "H's_rate_over_D's": 1.5}}}, {"hop": "from H on metal to a hydroxyl", "saddles_on_the_way": 2, "H_moves_Å": [3.32], "film's_change": {"furthest_move": "Zn by 1.08 Å", "move_over_0.5_Å": "2 Zn, 2 In and 2 O", "bonds_broken": "4 In–O and 1 Zn–O", "bonds_made": "3 In–O and 2 Zn–O"}, "saddle": {"its_unstable_mode_moves_most": "H", "hydrogen": [{"nearest_O_Å": 1.509, "its_metals": "In at 1.81 Å (3 O), Zn at 1.85 Å (4 O)", "Bader_charge_e": -0.05}], "atoms_within_3.5_Å_of_the_moving_H_xyz": "H 0.00 0.00 0.00; O -0.56 0.58 -1.28; In 1.05 -0.16 1.47; Zn -0.28 -1.40 -1.17; O -1.88 0.76 1.51; In -1.55 2.07 -0.06; O 1.72 -1.90 -1.07; O 2.74 0.54 0.29; O 0.36 2.63 0.95; O -1.82 -2.26 -0.32; Zn 0.49 1.21 -2.72; In -2.50 -1.20 1.37; Zn 2.82 -0.26 -1.53; O 0.78 0.72 3.32", "imaginary_wavenumber_cm⁻¹": 853}, "end": {"hydrogen_is": "a hydroxyl", "hydrogen": [{"nearest_O_Å": 0.976, "next_O_Å": 2.21, "between_those_O_Å": 3.08, "nearest_O's_metals": "Zn at 1.98 Å (4 O), Zn at 2.09 Å (4 O), In at 2.31 Å (6 O)", "Bader_charge_e": 0.58}], "trapped_electrons": {"of_the_highest_filled_level": "In with 3 O has 24% (and gains 0.87 e), Zn with 4 O has 6% (and gains 0.11 e)", "closest_of_those_metals": "In–Zn at 2.89 Å, against 2.98 in the perfect film"}}, "end_over_the_start_eV": {"r²SCAN": 0.08, "HSE06": 0.04, "DD-PBE0": 0.06, "HISS": 0.3, "HSE06, relaxed": 0.04}, "barrier_eV": {"r²SCAN": 1.51, "HSE06": 1.58, "DD-PBE0": 1.6, "HISS": 1.83, "HSE06, relaxed": 1.58}, "barrier's_range_across_methods": {"eV": 0.32, "percent_of_their_mean": 20}, "zero-point_change_eV": -0.06, "rates": {"100 °C": {"prefactor_THz": 96.0, "log10_of_the_rate_per_second": {"r²SCAN": -6.4, "HSE06": -7.4, "DD-PBE0": -7.6, "HISS": -10.8, "HSE06, relaxed": -7.3}, "range_in_decades": 4.4, "H's_rate_over_D's": 1.7}, "250 °C": {"prefactor_THz": 63.0, "log10_of_the_rate_per_second": {"r²SCAN": -0.7, "HSE06": -1.4, "DD-PBE0": -1.6, "HISS": -3.9, "HSE06, relaxed": -1.4}, "range_in_decades": 3.1, "H's_rate_over_D's": 1.5}, "400 °C": {"prefactor_THz": 53.0, "log10_of_the_rate_per_second": {"r²SCAN": 2.4, "HSE06": 1.9, "DD-PBE0": 1.8, "HISS": 0.0, "HSE06, relaxed": 1.9}, "range_in_decades": 2.4, "H's_rate_over_D's": 1.4}}}, {"hop": "from H on metal to a hydroxyl", "saddles_on_the_way": 1, "H_moves_Å": [3.71], "film's_change": {"furthest_move": "Zn by 0.99 Å", "move_over_0.5_Å": "2 Zn, 2 O and 1 In", "bonds_broken": "3 In–O and 1 Zn–O", "bonds_made": "2 In–O and 3 Zn–O"}, "saddle": {"its_unstable_mode_moves_most": "H", "hydrogen": [{"nearest_O_Å": 1.562, "its_metals": "In at 1.77 Å (3 O)", "Bader_charge_e": -0.03}], "atoms_within_3.5_Å_of_the_moving_H_xyz": "H 0.00 0.00 0.00; O 1.14 0.88 -0.61; In -1.46 0.43 0.89; Zn 0.91 -0.25 -2.21; O -0.22 -1.79 -1.59; Zn 0.57 -2.36 0.14; Zn 2.34 0.57 0.90; Zn 0.45 2.87 0.38; Zn -2.18 -1.17 -1.66; O -2.37 0.74 -1.70; O -1.57 2.59 0.46; O 0.56 -2.18 2.08; O -1.12 0.56 2.89; O 1.45 2.12 1.93", "imaginary_wavenumber_cm⁻¹": 910}, "end": {"hydrogen_is": "a hydroxyl", "hydrogen": [{"nearest_O_Å": 0.97, "next_O_Å": 2.33, "between_those_O_Å": 3.27, "nearest_O's_metals": "Zn at 2.01 Å (4 O), Zn at 2.03 Å (4 O), Zn at 2.22 Å (5 O)", "Bader_charge_e": 0.55}], "trapped_electrons": {"of_the_highest_filled_level": "In with 3 O has 27% (and gains 0.91 e)"}}, "end_over_the_start_eV": {"r²SCAN": 0.39, "HSE06": 0.36, "DD-PBE0": 0.37, "HISS": 0.53, "HSE06, relaxed": 0.35}, "barrier_eV": {"r²SCAN": 1.59, "HSE06": 1.63, "DD-PBE0": 1.64, "HISS": 1.78, "HSE06, relaxed": 1.62}, "barrier's_range_across_methods": {"eV": 0.18, "percent_of_their_mean": 11}, "zero-point_change_eV": -0.03, "rates": {"100 °C": {"prefactor_THz": 180.0, "log10_of_the_rate_per_second": {"r²SCAN": -7.3, "HSE06": -7.7, "DD-PBE0": -7.9, "HISS": -9.7, "HSE06, relaxed": -7.7}, "range_in_decades": 2.4, "H's_rate_over_D's": 1.8}, "250 °C": {"prefactor_THz": 130.0, "log10_of_the_rate_per_second": {"r²SCAN": -1.2, "HSE06": -1.6, "DD-PBE0": -1.7, "HISS": -3.0, "HSE06, relaxed": -1.5}, "range_in_decades": 1.7, "H's_rate_over_D's": 1.5}, "400 °C": {"prefactor_THz": 120.0, "log10_of_the_rate_per_second": {"r²SCAN": 2.1, "HSE06": 1.9, "DD-PBE0": 1.8, "HISS": 0.8, "HSE06, relaxed": 1.9}, "range_in_decades": 1.3, "H's_rate_over_D's": 1.4}}}, {"hop": "from H on metal to a hydroxyl", "saddles_on_the_way": 1, "H_moves_Å": [2.7], "film's_change": {"furthest_move": "Zn by 0.82 Å", "move_over_0.5_Å": "1 Zn", "bonds_broken": "1 Zn–O", "bonds_made": "1 Zn–O"}, "saddle": {"its_unstable_mode_moves_most": "H", "hydrogen": [{"nearest_O_Å": 1.475, "its_metals": "Zn at 1.64 Å (3 O), In at 2.23 Å (5 O)", "Bader_charge_e": -0.08}], "atoms_within_3.5_Å_of_the_moving_H_xyz": "H 0.00 0.00 0.00; O -0.21 -1.35 0.55; Zn 0.70 1.05 1.05; In -1.49 -1.21 -1.14; O -0.50 0.63 2.55; Zn 2.43 0.49 -1.06; O 2.57 0.61 0.93; Zn 1.37 -2.48 0.30; Zn -1.19 -1.26 2.28; O -2.84 -0.39 0.21; O 2.21 -1.52 -1.18; O -2.02 0.79 -2.13; In -2.56 1.76 -0.33; Zn -0.42 1.62 -2.82; O 1.56 1.15 -2.71", "imaginary_wavenumber_cm⁻¹": 1297}, "end": {"hydrogen_is": "a hydroxyl", "hydrogen": [{"nearest_O_Å": 0.982, "next_O_Å": 2.03, "between_those_O_Å": 2.99, "nearest_O's_metals": "Zn at 2.03 Å (4 O), Zn at 2.10 Å (4 O), In at 2.19 Å (5 O)", "Bader_charge_e": 0.58}], "trapped_electrons": {"of_the_highest_filled_level": "Zn with 3 O has 16% (and gains 0.56 e), In with 5 O has 9% (and gains 0.34 e), In with 5 O has 5% (and gains 0.18 e)", "closest_of_those_metals": "Zn–In at 2.66 Å, against 3.34 in the perfect film"}}, "end_over_the_start_eV": {"r²SCAN": 0.71, "HSE06": 0.71, "DD-PBE0": 0.73, "HISS": 0.99, "HSE06, relaxed": 0.72}, "barrier_eV": {"r²SCAN": 2.02, "HSE06": 2.22, "DD-PBE0": 2.25, "HISS": 2.54, "HSE06, relaxed": 2.21}, "barrier's_range_across_methods": {"eV": 0.52, "percent_of_their_mean": 23}, "zero-point_change_eV": -0.05, "rates": {"100 °C": {"prefactor_THz": 290.0, "log10_of_the_rate_per_second": {"r²SCAN": -12.8, "HSE06": -15.5, "DD-PBE0": -15.9, "HISS": -19.9, "HSE06, relaxed": -15.4}, "range_in_decades": 7.0, "H's_rate_over_D's": 3.1}, "250 °C": {"prefactor_THz": 120.0, "log10_of_the_rate_per_second": {"r²SCAN": -5.4, "HSE06": -7.3, "DD-PBE0": -7.6, "HISS": -10.4, "HSE06, relaxed": -7.2}, "range_in_decades": 5.0, "H's_rate_over_D's": 1.9}, "400 °C": {"prefactor_THz": 91.0, "log10_of_the_rate_per_second": {"r²SCAN": -1.2, "HSE06": -2.6, "DD-PBE0": -2.9, "HISS": -5.1, "HSE06, relaxed": -2.6}, "range_in_decades": 3.9, "H's_rate_over_D's": 1.6}}}]}], "note_on_the_runs": "A run of rough relaxations has up to four, with the time of all and the steps of the longest.", "run_times": ["rough r²SCAN relaxations of a search, in our DFT code, 33 runs (150 atoms): 126 to 508 s each on 8 vCPUs (AMD EPYC, Intel Xeon).", "rough r²SCAN bands, with their saddles and descents, in our DFT code, 46 runs (150 atoms): 70 to 2,291 s each on 8 vCPUs (AMD EPYC, Intel Xeon).", "rough r²SCAN relaxations of a search, in our DFT code, 9 runs (150 atoms): 303 to 893 s each on 4 vCPUs (AMD EPYC, Intel Xeon).", "r²SCAN saddle search and single point, in our DFT code, 5 runs (150 atoms): 185 to 512 s each on 8 vCPUs (AMD EPYC, Intel Xeon).", "single points in HSE06, DD-PBE0, HISS, with the search for lower states, in our DFT code, 8 runs (150 atoms): 37 to 122 s each on one H100.", "HSE06 saddle search and single point, in our DFT code, 4 runs (150 atoms): 25 to 39 s each on one H100.", "r²SCAN relaxation and single point, in our DFT code, 4 runs (150 atoms): 122 to 219 s each on 8 vCPUs (AMD EPYC, Intel Xeon).", "HSE06 relaxation and single point, in our DFT code, 4 runs (150 atoms): 23 to 32 s each on one H100.", "the whole cell's rough r²SCAN force constants, by finite differences, in our DFT code, 5 runs (150 atoms): 138 to 198 s each on one H100."]}